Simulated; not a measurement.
{"formula": "CeCm3N4", "space_group": "Cmmm", "property": "altermagnetism and spin splitting", "method": {"name": "r²SCAN", "program": "dft", "known_error": "Its classing of a given order agreed with a second analysis for all 137 antiferromagnets in our tests, so it is as sure as the calculated order and structure."}, "notes": ["These values belong to the calculated collinear order, which may well not be the real one, and another order would have others.", "The values leave out spin–orbit coupling.", "The remaining notes are on the crystal's structure and ground state.", "Nearly all the compounds of Cm from which the hull is built are copies of like elements' compounds, so a missing competing phase is likelier than usual.", "r²SCAN leaves the 4f electron of trivalent Ce at the Fermi level, which can make an insulator a metal. A partly filled 4f shell has several states in r²SCAN, and a calculation can end in one that is up to 0.1 eV per atom above the lowest.", "r²SCAN can give a metal moments that are too large, or that the real one lacks, and can choose the wrong order."], "structure": {"cell": {"a": 7.122, "b": 10.114, "c": 3.561}, "sites": [["Ce", "2a", 0, 0, 0], ["Cm", "2b", 0.5, 0, 0], ["Cm", "4f", 0.25, 0.25, 0.5], ["N", "4h", 0.2476, 0, 0.5], ["N", "4i", 0, 0.2481, 0]], "relaxed_in": "r²SCAN", "starting_structure": "a guess, made by putting other elements into another crystal's structure, with its cell estimated from like compounds, by learned potentials and a fit to DFT's volumes"}, "values": {"is_altermagnet": false, "largest_spin_moment_within_a_sphere_μB": 6.5}, "ground_state": {"method": "r²SCAN", "program": "dft", "energy_above_hull_meV_per_atom": 4, "magnetic_order": "antiferromagnetic"}, "notes_on_the_results": {"notes": ["In the calculated order, spins are opposed in half of the Cm1–Cm2 pairs at 3.57 Å and in none of the Cm2–Cm2 pairs at 5.04 Å. An element's sites are numbered as they come in the structure. The real crystal's pattern can be another.", "It isn't an altermagnet, since a translation takes one spin's atoms to the other's, which makes the two spins' bands the same at every k-point. None of the orders that were searched is one."]}}